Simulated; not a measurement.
{"formula": "Sr4RhGe", "space_group": "C2/c", "property": "plasma frequency and Fermi velocity", "method": {"name": "r²SCAN", "program": "The DFT code and BoltzTraP2 26.3.1", "known_error": "In our tests on 28 metals, its plasma frequencies missed the measured ones by 13% in the median and were mostly too high, most of all in the magnets Fe and FeSn, at 1.7 and 2.6 times the measured."}, "notes": ["BoltzTraP2 interpolated the bands from 568 irreducible k-points. The sums over the Fermi surface are at 300 K, without spin–orbit coupling. The plasma frequency is Drude's, unscreened. All electrons are taken to have one mean free path λ, which isn't calculated. Correlations that make electrons heavier are left out.", "These are the figures of the magnetic order that is given, and can change much with that order."], "caution": "Some of these results are doubtful; see the notes after them.", "values": {"plasma_frequency_eV": 1.38, "rms_fermi_velocity_1e5_m_per_s": 3.0, "resistivity_times_mean_free_path_1e-16_ohm_m2": 88.4, "lowest_plasma_frequency_eV": 0.78, "highest_plasma_frequency_eV": 1.91, "resistivity_times_mean_free_path_along_best_axis_1e-16_ohm_m2": 55.0, "resistivity_times_mean_free_path_along_worst_axis_1e-16_ohm_m2": 190}, "structure": {"cell": {"a": 9.809, "b": 14.318, "c": 6.916, "beta": 122.71}, "sites": [["Sr", "8f", 0.1223, 0.1751, 0.0869], ["Sr", "8f", 0.207, 0.4428, 0.2761], ["Rh", "4e", 0, 0.0019, 0.25], ["Ge", "4e", 0, 0.6361, 0.25]], "relaxed_in": "r²SCAN", "starting_structure": "a guess, made by putting other elements into a known structure and scaling its cell"}, "ground_state": {"method": "r²SCAN", "program": "dft", "energy_above_hull_meV_per_atom": null, "magnetic_order": "antiferromagnetic"}, "notes_on_the_results": {"notes": ["The plasma frequency is 1.91 eV at 6° from c, 1.21 at 6° from the normal to the bc plane and 0.78 along b, with a root mean square of 1.38. On their own k-mesh, these sums have 0.28 states per eV and atom at the Fermi level.", "The resistivity times λ is 55.0 × 10⁻¹⁶ Ω m² at 13° from c, 95.6 at 13° from the normal to the bc plane and 190 along b, with a harmonic mean of 88.4.", "In this method it has few carriers, whose number rests on a slight overlap of the bands, so these figures are only rough.", "The remaining notes are on the crystal's structure and ground state.", "Each spin is spread over several atoms or lies between them. The spin density's absolute value adds up to 0.79 μB per formula unit, and the moments within atomic spheres, without their signs, to 0.10. The state that counts as parallel spins has a net moment of 0.59 μB per formula unit. DFT often gives a metal weak moments that the real one lacks, so this one's may not be real.", "Another opposed order of its spins, which wasn't relaxed, may lie as low, and would have somewhat different moments and bands."]}, "run_times": {"this_property": ["r²SCAN single point with band energies, 8 runs (24 atoms, 112 k-points, spin-polarised): from 2.1 min (bands at 38 k-points) to 15 min (bands at 320 k-points) on 16 vCPUs (Intel Xeon), summing to 45 min.", "BoltzTraP2, band interpolation and Boltzmann transport, 4 runs (24 atoms): from 5 s (14 bands, 38 irreducible k-points) to 7 s (18 bands, 228 irreducible k-points) on 4 vCPUs, summing to 24 s.", "Together these used 12 vCPU-hours."]}}